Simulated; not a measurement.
{"material": "F-43m CdSe(110) on P-4m2 Ga₂AsP(112) [zincblende (110)]", "family": "junctions of semiconductors and insulators", "design": {"substrate": "Ga2AsP", "film": "CdSe F-43m", "fit": 1}, "method": "One abrupt interface between two stoichiometric slabs in vacuum, at 0 K, with the film strained to the substrate. Indices are on the axes of each space group's standard setting. Each crystal was relaxed beforehand in r²SCAN+rVV10 in VASP. The learned potential PET-MAD ranked its faces and endings, and with D3 chose the arrangement, and but for magnetic metals and some other magnets set the film's thinning and inner displacements and each slab's far face, which DFT holds as they are. r²SCAN+rVV10 in our DFT code (PAW, 480 eV, dipole correction) relaxed up to 6 Å on each side of the interface, and the same atoms of each slab alone, for up to three pairs of endings. The values are those of the pair with the highest work of separation less the cost of its two cuts, which is the potential's less what the bare slabs gain in DFT. Band edges are those of the unstrained bulk crystals in HSE06, plus any spin–orbit shift from r²SCAN in VASP, lined up by the atoms' potentials in each slab's middle, and followed to the interface along any field there.", "check_against_measurements": {"summary": "The valence offsets were compared with published measurements on 103 pairs, whatever face was measured, and the conduction offsets on 40, many of them derived from measured gaps. They were 0.91 and 0.93 eV off (root mean square). Half of the valence offsets were within 0.38 eV, but 19 missed by over 1 eV, and the worst by 3.9 eV. Sorted afterwards, those with a face that is said to be made neutral by a partly filled plane, or with a warning of a field, did no better than predicting no change, and those with a gap of over 6 eV were about 1.2 eV off. The work and the dipole are unchecked. About a fifth of the library was added after this comparison: most of its magnets, ordered alloys and semimetals, every crystal of over 24 atoms, and those with Pr, Nd or a noble gas.", "properties": {"valence offset": {"bar": "missed, with a mean error in a change of 0.92 eV, against a bar of 0.35 and 1.76 for predicting no change", "least_change_taken_as_resolved": "0.95 eV"}, "conduction offset": {"bar": "missed, with a mean error in a change of 0.70 eV, against a bar of 0.35 and 1.42 for predicting no change", "least_change_taken_as_resolved": "0.95 eV"}}}, "known_limit": "Our DFT code often warns that a k-mesh, which is shifted off Γ, lacks the crystal's symmetry. For 107 bulk crystals with that warning, the HSE06 gaps were within 0.1 eV of VASP's. Its effect on the slabs is untested.", "warnings": ["Ga₂AsP is a small ordered cell, which stands for a crystal whose mixed atoms are usually disordered. Its gap and band edges may differ from a random one's by a few tenths of an eV.", "Nothing tests how far the two crystals would react in time, or whether this interface could be grown. Other faces, endings or oxygen contents can give very different values."], "substrate": {"formula": "Ga2AsP", "space_group": "P-4m2", "lattice_lengths_A": [3.912, 3.912, 5.561], "face": "(112)", "cells_in_the_ending": 1, "outer_planes_before_relaxing": "Ga₂AsP, Ga₂AsP at 2.0 Å", "on_the_relaxed_bare_face": "each element's outermost atom lies at a depth of 0.0 Å for As, 0.1 Å for P and 0.7 Å for Ga", "hse06_gap_eV": 1.76, "r2scan_rvv10_gap_without_spin_orbit_coupling_eV": 1.45, "spin_orbit_coupling_included": true, "bare_ionisation_energy_eV": 5.39, "bare_electron_affinity_eV": 3.63}, "film": {"formula": "CdSe", "space_group": "F-43m", "lattice_lengths_A": [6.111, 6.111, 6.111], "face": "(110)", "cells_in_the_ending": 1, "outer_planes_before_relaxing": "CdSe, CdSe at 2.2 Å", "on_the_relaxed_bare_face": "each element's outermost atom lies at a depth of 0.0 Å for Se and 0.7 Å for Cd", "note": "The lattice lengths are the unstrained crystal's, and the bare levels the strained film's.", "hse06_gap_eV": 1.39, "r2scan_rvv10_gap_without_spin_orbit_coupling_eV": 1.01, "spin_orbit_coupling_included": true, "bare_ionisation_energy_eV": 6.18, "bare_electron_affinity_eV": 4.79}, "fit": "3 cells of CdSe(110) on 2 of Ga₂AsP(112), with [1-1-2] along [11-1], in 86.8 Å² and 162 atoms; the film is strained by +4.8% and +4.5% in the plane and −3.9% along its normal", "values": {"valence_offset_eV": -0.83, "conduction_offset_eV": -1.2, "work_of_separation_J_per_m2": 0.58, "shortest_distance_across_A": 2.28, "interface_dipole_eV": -0.04, "alignment": "staggered (type II), with the lower conduction edge in CdSe and the higher valence edge in Ga₂AsP"}, "standard_errors": {}, "definitions": {"valence_offset_eV": "The film's valence edge less the substrate's.", "conduction_offset_eV": "The film's conduction edge less the substrate's.", "work_of_separation_J_per_m2": "The energy to part the interface into two relaxed slabs, with the film still strained.", "shortest_distance_across_A": "The shortest distance between an atom of the substrate and one of the film.", "interface_dipole_eV": "How far joining raises the film's levels against the substrate's, from where a common vacuum level puts them."}, "search": ["the learned potential PET-MAD, with D3's dispersion, relaxed 32 placings, and has a work of separation of 0.56 J/m² for this one", "Ga₂AsP ends, before relaxing and in one cell of its face, in Ga₂AsP, Ga₂AsP at 2.0 Å", "CdSe ends, before relaxing and in one cell of its face, in CdSe, CdSe at 2.2 Å", "Ga₂AsP's indices are on its ordered cell's axes, and its (112) is the (110) face of its parent zincblende"], "other_endings": [], "bonding": "shortest distance across 2.28 Å (Se–P, the film's atom first); contacts within 1.17 times their covalent radii and 0.7 Å of both atoms' shortest: Se–P 1.2 per nm² at 2.28 Å, Se–Ga 2.3 per nm² at 2.43–2.48 Å, Cd–Ga 2.3 per nm² at 2.52–3.06 Å, Cd–As 2.3 per nm² at 2.61–2.75 Å, Cd–P 1.2 per nm² at 2.72 Å", "structure": {"cell_A": [[0.0, 7.845, 0.0], [-11.065, 0.0, 0.0], [0.0, 0.0, 60.48]], "symbols": "Ga As P Ga Ga As P Ga Ga As P Ga Ga As P Ga Ga As P Ga Ga As P Ga Ga As P Ga Ga As P Ga Ga As P Ga Ga As P Ga Ga As P Ga Ga As P Ga Ga As P Ga Ga As P Ga Ga As P Ga Ga As P Ga Ga As P Ga Ga As P Ga Ga As P Ga Ga As P Ga Ga As P Ga Ga As P Ga Ga As P Ga Ga As P Ga Cd Se Cd Se Cd Se Cd Se Cd Se Cd Se Cd Se Cd Se Cd Se Cd Se Cd Se Cd Se Cd Se Cd Se Cd Se Cd Se Cd Se Cd Se Cd Se Cd Se Cd Se Cd Se Cd Se Cd Se Cd Se Cd Se Cd Se Cd Se Cd Se Cd Se Cd Se Cd Se Cd Se", "substrate_atoms": 96, "positions_from_the_learned_potential_A": [[-3.71, 3.82, 8.56], [-2.58, 5.83, 7.89], [-2.62, 1.84, 8.01], [-3.8, 7.78, 8.6], [-1.37, 1.84, 10.03], [-5.54, 3.85, 10.12], [-5.54, 7.76, 10.16], [-1.41, 5.85, 10.06], [-4.12, 7.74, 12.08], [-2.74, 1.89, 12.07], [-2.75, 5.8, 12.06], [-4.15, 3.88, 12.12], [-1.38, 5.77, 14.01], [-5.53, 7.76, 14.04], [-5.53, 3.84, 14.04], [-1.38, 1.92, 14.08], [-4.15, 3.82, 15.97], [-2.77, 5.81, 16.0], [-2.77, 1.89, 16.0], [-4.15, 7.81, 16.04], [-1.38, 1.87, 17.93], [-5.53, 3.86, 17.96], [-5.53, 7.78, 17.96], [-1.38, 5.86, 18.0], [-4.15, 7.76, 19.89], [-2.77, 1.91, 19.93], [-2.77, 5.83, 19.93], [-4.15, 3.91, 19.96], [-1.38, 5.81, 21.85], [-5.53, 7.8, 21.89], [-5.53, 3.88, 21.89], [-1.38, 1.96, 21.92], [-4.15, 3.86, 23.81], [-2.77, 5.85, 23.85], [-2.77, 1.93, 23.85], [-4.15, 0.0, 23.88], [-1.39, 1.89, 25.76], [-5.53, 3.9, 25.83], [-5.53, 7.82, 25.8], [-1.35, 5.86, 25.84], [-4.1, 7.7, 27.69], [-2.8, 1.91, 27.71], [-2.71, 5.81, 27.79], [-4.15, 3.91, 27.84], [-1.39, 5.96, 29.79], [-5.31, 7.67, 29.77], [-5.48, 3.89, 29.82], [-1.45, 2.01, 29.68], [-9.24, 3.82, 8.56], [-8.11, 5.83, 7.89], [-8.15, 1.84, 8.01], [-9.33, 7.78, 8.6], [-6.9, 1.84, 10.03], [-0.01, 3.85, 10.12], [-0.0, 7.76, 10.16], [-6.94, 5.85, 10.06], [-9.65, 7.74, 12.08], [-8.27, 1.89, 12.07], [-8.28, 5.8, 12.06], [-9.68, 3.88, 12.12], [-6.92, 5.77, 14.01], [-11.07, 7.76, 14.04], [-0.0, 3.84, 14.04], [-6.92, 1.92, 14.08], [-9.68, 3.82, 15.97], [-8.3, 5.81, 16.0], [-8.3, 1.89, 16.0], [-9.68, 7.81, 16.04], [-6.92, 1.87, 17.93], [-0.0, 3.86, 17.96], [-11.07, 7.78, 17.96], [-6.92, 5.86, 18.0], [-9.68, 7.76, 19.89], [-8.3, 1.91, 19.93], [-8.3, 5.83, 19.93], [-9.68, 3.91, 19.96], [-6.92, 5.81, 21.85], [-11.07, 7.8, 21.89], [-0.0, 3.88, 21.89], [-6.92, 1.96, 21.92], [-9.68, 3.86, 23.81], [-8.3, 5.85, 23.85], [-8.3, 1.93, 23.85], [-9.68, 0.0, 23.88], [-6.93, 1.91, 25.83], [-11.05, 3.86, 25.8], [-0.0, 7.82, 25.8], [-6.9, 5.9, 25.79], [-9.75, 0.02, 27.78], [-8.25, 1.92, 27.9], [-8.39, 5.89, 27.66], [-9.64, 3.91, 27.77], [-6.66, 5.79, 29.15], [-11.04, 0.08, 29.82], [-0.07, 3.99, 29.6], [-6.7, 1.84, 29.85], [-1.99, 4.18, 51.93], [-3.16, 6.43, 52.59], [-2.24, 7.74, 50.51], [-10.6, 7.66, 50.41], [-2.26, 3.81, 48.29], [-3.23, 6.35, 48.37], [-2.29, 7.71, 46.27], [-10.64, 7.63, 46.27], [-2.29, 3.79, 44.19], [-3.26, 6.33, 44.19], [-2.29, 7.71, 42.12], [-10.64, 7.63, 42.12], [-2.29, 3.79, 40.04], [-3.26, 6.33, 40.04], [-2.29, 7.71, 37.97], [-10.64, 7.63, 37.97], [-2.24, 3.72, 35.88], [-3.3, 6.21, 35.95], [-2.3, 7.56, 33.93], [-10.71, 7.69, 33.99], [-2.72, 2.8, 31.72], [-2.43, 5.63, 32.0], [-5.67, 6.79, 51.93], [-6.85, 1.2, 52.59], [-5.93, 2.51, 50.51], [-3.22, 2.43, 50.41], [-5.95, 6.42, 48.29], [-6.92, 1.12, 48.37], [-5.97, 2.48, 46.27], [-3.26, 2.4, 46.27], [-5.97, 6.4, 44.19], [-6.95, 1.1, 44.19], [-5.97, 2.48, 42.12], [-3.26, 2.4, 42.12], [-5.97, 6.4, 40.04], [-6.95, 1.1, 40.04], [-5.97, 2.48, 37.97], [-3.26, 2.4, 37.97], [-5.99, 6.41, 35.9], [-6.99, 1.09, 35.96], [-6.2, 2.62, 33.93], [-3.51, 2.14, 34.08], [-5.07, 5.76, 31.76], [-7.25, 1.09, 32.08], [-9.36, 1.56, 51.93], [-10.54, 3.81, 52.59], [-9.62, 5.13, 50.51], [-6.91, 5.04, 50.41], [-9.63, 1.19, 48.29], [-10.61, 3.74, 48.37], [-9.66, 5.09, 46.27], [-6.95, 5.02, 46.27], [-9.66, 1.17, 44.19], [-10.64, 3.71, 44.19], [-9.66, 5.09, 42.12], [-6.95, 5.02, 42.12], [-9.66, 1.17, 40.04], [-10.64, 3.71, 40.04], [-9.66, 5.09, 37.97], [-6.95, 5.02, 37.97], [-9.65, 1.27, 36.0], [-10.59, 3.8, 35.75], [-9.68, 5.25, 33.64], [-6.83, 5.19, 33.67], [-9.83, 1.15, 31.89], [-9.68, 3.82, 31.34]], "relaxed_positions_A": [[-3.71, 3.82, 8.56], [-2.58, 5.83, 7.89], [-2.62, 1.84, 8.01], [-3.8, 7.78, 8.6], [-1.37, 1.84, 10.03], [-5.54, 3.85, 10.12], [-5.54, 7.76, 10.16], [-1.41, 5.85, 10.06], [-4.12, 7.74, 12.08], [-2.74, 1.89, 12.07], [-2.75, 5.8, 12.06], [-4.15, 3.88, 12.12], [-1.38, 5.77, 14.01], [-5.53, 7.76, 14.04], [-5.53, 3.84, 14.04], [-1.38, 1.92, 14.08], [-4.15, 3.82, 15.97], [-2.77, 5.81, 16.0], [-2.77, 1.89, 16.0], [-4.15, 7.81, 16.04], [-1.38, 1.87, 17.93], [-5.53, 3.86, 17.96], [-5.53, 7.78, 17.96], [-1.38, 5.86, 18.0], [-4.15, 7.76, 19.89], [-2.77, 1.91, 19.93], [-2.77, 5.83, 19.93], [-4.15, 3.91, 19.96], [-1.38, 5.81, 21.85], [-5.53, 7.8, 21.89], [-5.53, 3.88, 21.89], [-1.38, 1.96, 21.92], [-4.15, 3.86, 23.81], [-2.77, 5.85, 23.85], [-2.77, 1.93, 23.85], [-4.15, 0.0, 23.88], [-1.4, 1.88, 25.76], [-5.53, 3.9, 25.83], [-5.53, 7.83, 25.8], [-1.35, 5.86, 25.85], [-4.1, 7.7, 27.69], [-2.79, 1.91, 27.72], [-2.7, 5.82, 27.8], [-4.13, 3.92, 27.84], [-1.39, 5.96, 29.8], [-5.31, 7.65, 29.78], [-5.48, 3.88, 29.83], [-1.45, 2.02, 29.74], [-9.24, 3.82, 8.56], [-8.11, 5.83, 7.89], [-8.15, 1.84, 8.01], [-9.33, 7.78, 8.6], [-6.9, 1.84, 10.03], [-0.01, 3.85, 10.12], [-0.0, 7.76, 10.16], [-6.94, 5.85, 10.06], [-9.65, 7.74, 12.08], [-8.27, 1.89, 12.07], [-8.28, 5.8, 12.06], [-9.68, 3.88, 12.12], [-6.92, 5.77, 14.01], [-11.07, 7.76, 14.04], [0.0, 3.84, 14.04], [-6.92, 1.92, 14.08], [-9.68, 3.82, 15.97], [-8.3, 5.81, 16.0], [-8.3, 1.89, 16.0], [-9.68, 7.81, 16.04], [-6.92, 1.87, 17.93], [0.0, 3.86, 17.96], [-11.07, 7.78, 17.96], [-6.92, 5.86, 18.0], [-9.68, 7.76, 19.89], [-8.3, 1.91, 19.93], [-8.3, 5.83, 19.93], [-9.68, 3.91, 19.96], [-6.92, 5.81, 21.85], [-11.07, 7.8, 21.89], [0.0, 3.88, 21.89], [-6.92, 1.96, 21.92], [-9.68, 3.86, 23.81], [-8.3, 5.85, 23.85], [-8.3, 1.93, 23.85], [-9.68, 0.0, 23.88], [-6.93, 1.91, 25.82], [-11.05, 3.85, 25.8], [-0.0, 7.82, 25.81], [-6.89, 5.9, 25.8], [-9.75, 0.02, 27.78], [-8.24, 1.92, 27.91], [-8.4, 5.89, 27.66], [-9.65, 3.91, 27.78], [-6.67, 5.78, 29.14], [-11.04, 0.07, 29.82], [-0.06, 3.99, 29.61], [-6.69, 1.84, 29.86], [-2.0, 4.19, 51.91], [-3.18, 6.44, 52.58], [-2.26, 7.75, 50.49], [-10.62, 7.67, 50.39], [-2.28, 3.82, 48.28], [-3.25, 6.36, 48.36], [-2.3, 7.72, 46.25], [-10.65, 7.64, 46.25], [-2.3, 3.8, 44.18], [-3.28, 6.34, 44.18], [-2.3, 7.72, 42.1], [-10.65, 7.64, 42.1], [-2.3, 3.8, 40.03], [-3.28, 6.34, 40.03], [-2.3, 7.72, 37.95], [-10.65, 7.64, 37.95], [-2.25, 3.75, 35.85], [-3.31, 6.23, 35.95], [-2.32, 7.6, 33.9], [-10.72, 7.69, 34.0], [-2.78, 2.81, 31.74], [-2.43, 5.64, 32.02], [-5.69, 6.8, 51.91], [-6.87, 1.21, 52.58], [-5.95, 2.52, 50.49], [-3.24, 2.44, 50.39], [-5.96, 6.43, 48.28], [-6.94, 1.13, 48.36], [-5.99, 2.49, 46.25], [-3.28, 2.41, 46.25], [-5.99, 6.41, 44.18], [-6.97, 1.11, 44.18], [-5.99, 2.49, 42.1], [-3.28, 2.41, 42.1], [-5.99, 6.41, 40.03], [-6.97, 1.11, 40.03], [-5.99, 2.49, 37.95], [-3.28, 2.41, 37.95], [-6.0, 6.43, 35.88], [-7.01, 1.09, 35.97], [-6.24, 2.65, 33.93], [-3.55, 2.14, 34.11], [-5.06, 5.76, 31.75], [-7.25, 1.09, 32.1], [-9.38, 1.57, 51.91], [-10.56, 3.82, 52.58], [-9.64, 5.14, 50.49], [-6.93, 5.05, 50.39], [-9.65, 1.2, 48.28], [-10.62, 3.75, 48.36], [-9.68, 5.1, 46.25], [-6.97, 5.03, 46.25], [-9.68, 1.18, 44.18], [-10.65, 3.72, 44.18], [-9.68, 5.1, 42.1], [-6.97, 5.03, 42.1], [-9.68, 1.18, 40.03], [-10.65, 3.72, 40.03], [-9.68, 5.1, 37.95], [-6.97, 5.03, 37.95], [-9.66, 1.28, 35.97], [-10.6, 3.81, 35.74], [-9.72, 5.26, 33.61], [-6.86, 5.21, 33.67], [-9.83, 1.13, 31.88], [-9.65, 3.82, 31.33]], "largest_force_eV_per_A": 0.034}, "run_times": ["structure search with the learned potential PET-MAD and D3 (162 atoms): 371 s on 16 vCPUs (AMD EPYC).", "r²SCAN+rVV10 potentials and edges of a bulk crystal in our DFT code, 2 runs (2 to 4 atoms): 6 to 7 s each on 16 vCPUs (Intel Xeon).", "HSE06 band edges of a bulk crystal in our DFT code, 2 runs (2 to 4 atoms): 6 to 11 s each on 16 vCPUs (AMD EPYC, Intel Xeon).", "r²SCAN+rVV10 relaxation of a slab in our DFT code, 3 runs (66 to 162 atoms): 70 to 368 s each on 16 vCPUs (AMD EPYC, Intel Xeon).", "r²SCAN+rVV10 single point of a slab in our DFT code, 3 runs (66 to 162 atoms): 108 to 630 s each on 16 vCPUs (AMD EPYC, Intel Xeon)."]}